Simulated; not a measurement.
{"formula": "Ti3SbTe3", "space_group": "P6_3/m", "property": "magnetic ground state among collinear orders", "method": {"name": "r²SCAN+rVV10", "program": "dft", "known_error": "On metals with no moment on V to Ni or in an f shell in our tests, it told rightly whether a magnet has a net moment or is an antiferromagnet in 4 of 7, gave moments to 7 of 18 that have no magnetic order, and made weak magnets' moments several times too large. Its competing phases and elements may have used any of our builds. Put on one zero, their energies agreed within 0.13 meV per atom in nine of ten, but about one magnetic run in fifty ended in another state."}, "notes": ["The moments are spins alone, and a site's is that within a sphere whose radius is about 0.4 of its atom's shortest bond.", "The values with spin–orbit coupling rest on a further run, with no atom moved and the spins started along c. All the others leave it out.", "The polarisation is averaged over about 0.1 eV.", "r²SCAN+rVV10 can give a metal moments that are too large, or that the real one lacks, and can choose the wrong order."], "caution": "Some of these results are doubtful; see the notes after them.", "structure": {"cell": {"a": 10.565, "c": 3.856}, "sites": [["Ti", "6h", 0.492, 0.1279, 0.25], ["Sb", "2c", "1/3", "2/3", 0.25], ["Te", "6h", 0.3454, 0.2951, 0.25]], "relaxed_in": "r²SCAN+rVV10", "starting_structure": "a guess, made by putting other elements into another crystal's structure, and relaxing or resizing it with learned potentials"}, "values": {"magnetic_order": "ferrimagnetic", "kind_of_order_is_decided_in_this_method": false, "net_moment_μB_per_formula_unit": 0.97, "magnetisation_T": 0.061, "site_moments_μB": {"Ti": [0.69, -0.52], "Te": [0.02, -0.05]}, "spin_polarisation_at_fermi_level_percent": 0, "with_spin_orbit": {"sizes_of_spin_moments_μB": {"Ti": {"from": 0.54, "to": 0.71}}, "net_spin_moment_μB_per_formula_unit": 0.97}, "without_it_on_the_same_k_points": {"sizes_of_spin_moments_μB": {"Ti": {"from": 0.53, "to": 0.71}}, "net_spin_moment_μB_per_formula_unit": 0.96}, "list_of_orders": [{"order": "parallel spins (0.8 μB on Ti)", "energy_meV_per_magnetic_atom": 0}, {"order": "the ground state's order (spins opposed in none of the Ti–Ti pairs at 3.38 Å and 2/3 at 3.51 Å)", "energy_meV_per_magnetic_atom": 4.2}, {"order": "spins opposed in 1/4 of the Ti–Ti pairs at 3.38 Å and 1/3 at 3.51 Å", "energy_meV_per_magnetic_atom": 16.0}, {"order": "spins opposed in half of the Ti–Ti pairs at 3.38 Å and 2/3 at 3.51 Å (0.4 μB on Ti)", "energy_meV_per_magnetic_atom": 27}]}, "ground_state": {"method": "r²SCAN+rVV10", "program": "dft", "energy_above_hull_meV_per_atom": 6}, "notes_on_the_results": {"notes": ["By their coarse meshes of k-points, the list's energies can be several meV off.", "The magnetic order is undecided, since the lowest states are too close to rank with confidence. One of them has a net moment of 2.8 μB per formula unit, and the values are for another. Spins are parallel out to 3.39 Å, and opposed in 2/3 of the Ti–Ti pairs at 3.51 Å and in none at 3.86 Å.", "This is the lowest state found from 13 collinear starts. The list's distances and energies, per Ti, are from rougher runs with fewer k-points, on the structure relaxed from parallel spins. With the two compared states relaxed and with the full k-points, this state lies 1.1 meV per Ti below parallel spins. The list leaves out further states, from +30 up.", "In its magnetic order, a distortion strains the crystal by up to 0.2% and shifts atoms by up to 0.02 Å, which is averaged out in the structure that is given."]}}